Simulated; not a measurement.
{"formula": "Fr2TlInCl6", "space_group": "Fm-3m", "property": "effective masses", "method": {"name": "r²SCAN+rVV10 without spin–orbit coupling or phonons, as the bare bands' conductivity masses, averaged over each edge's carriers at 300 K", "program": "The DFT code and BoltzTraP2 26.3.1", "known_error": "In our tests against HSE06 with spin–orbit coupling, r²SCAN's mean masses were 8% off for the electrons of 12 semiconductors and 13% off for the holes of nine, which were mostly too light."}, "notes": ["The distance to the next band is the least at one k-point, among the states within 0.1 eV of the edge.", "Spin–orbit coupling on its heavy atoms can change the masses markedly.", "The remaining notes are on the crystal's structure and ground state.", "Nearly all the compounds of Fr from which the hull is built are copies of like elements' compounds, so a missing competing phase is likelier than usual.", "Without spin–orbit coupling, the gap in r²SCAN+rVV10 of a halide of Tl or Pb is typically about 10% too narrow."], "values": {"electron_mass_mₑ": 0.39, "electron_density_of_states_mass_mₑ": 0.98, "effective_density_of_conduction_states_at_300_K_per_cm3": 2.4e+19, "conduction_bottom_at": "L", "distance_to_the_next_conduction_band_eV": 2.69, "hole_mass_mₑ": 0.73, "hole_density_of_states_mass_mₑ": 2.4, "effective_density_of_valence_states_at_300_K_per_cm3": 9.4e+19, "valence_top_at": "X", "distance_to_the_next_valence_band_eV": 1.16}, "structure": {"cell": {"a": 11.016}, "sites": [["Fr", "8c", 0.25, 0.25, 0.25], ["Tl", "4a", 0, 0, 0], ["In", "4b", 0.5, 0.5, 0.5], ["Cl", "24e", 0.2714, 0, 0]], "relaxed_in": "r²SCAN+rVV10", "starting_structure": "a guess, made by putting other elements into another crystal's structure, with its cell estimated from like compounds, by learned potentials and a fit to DFT's volumes"}, "ground_state": {"method": "r²SCAN+rVV10", "program": "dft", "energy_above_hull_meV_per_atom": 1, "magnetic_order": "none"}, "run_times": {"this_property": ["r²SCAN+rVV10 single point with band energies (10 atoms, 3×3×3 k-mesh, bands at 16 k-points): 15 s on 4 vCPUs (Intel Xeon).", "r²SCAN+rVV10 single point with band energies, 5 runs (10 atoms, 3×3×3 k-mesh): from 7 s (bands at 85 k-points) to 35 s (bands at 320 k-points) on 16 vCPUs, summing to 91 s.", "BoltzTraP2, band interpolation and Boltzmann transport (10 atoms, 2 bands, 381 irreducible k-points): 7 s on 4 vCPUs (Intel Xeon).", "Together these used 26 vCPU-minutes."]}}